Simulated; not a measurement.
{"property": "how strain changes a point defect's energies", "host": "silicon", "formula": "Si", "defect": "an interstitial vanadium", "symbol": "V_i", "method": "Plane-wave PAW DFT, in a supercell of 256 sites with one k-point away from Γ, Gaussian smearing of 0.01 eV and no symmetry, at 0 K and without vibrations, dispersion or spin–orbit coupling. Each charge starts from its own lowest site, structure and spin, which a search of many sites, rebonded shapes and random moves had found in r²SCAN and HSE06, without strain and with an older build. Other low shapes or spins were tried again here, and any that came lower was taken. HSE06 relaxed the atoms to 0.005 eV/Å without strain, and to 0.01 at each strain of the series. DD-r²SCAN and r²SCAN each moved the atoms again, without strain. Each method has its own lattice and elastic constants, and its cutoff's middle is 390 eV in HSE06, 450 eV in DD-r²SCAN and 450 eV in r²SCAN. DD-r²SCAN is a dielectric-dependent global hybrid on r²SCAN, whose 8.5% of exact exchange is the inverse of r²SCAN's optical permittivity. G₀W₀ gives only the slope of the host's gap, on r²SCAN's orbitals and lattice and among 6×6×6 k-points, and warned that its gap or screening isn't converged. Each relaxed cell was searched for lower electronic states, with an open shell's net spin held. A strained one starts from the unstrained structure and magnetic order, so another form may come lower under strain. Dipoles come from the stress less the perfect supercell's, averaged over the defect's own symmetry. Charged formation energies have Kumagai and Oba's correction, with r²SCAN's static permittivity and its slope in the strain. Their dipoles take the band edge's own slope, in place of the program's estimated offset.", "known_error": "Against measurements, and as a share of their mean size, HSE06 missed the volumes of 12 dopants in Si, Ge, GaAs and diamond by 20% on average, the pressure shifts of 16 levels in Si, Ge, GaAs and InP by 19%, and the traceless dipoles of 6 defects in Si and diamond by 26%, with every clear sign right. Most of those levels' shifts are largely the band's own. No other host was checked, and so no oxide or nitride.", "definitions": "Strain and stress are positive in tension. The conventional cell's a lies along x and its b in the plane of x and y, and tensors are listed as xx, yy, zz, yz, xz and xy. The elastic dipole is minus the formation energy's slope in the strain, with the atoms' chemical potentials fixed. The relaxation volume is that energy's slope in the pressure, where 1 Å³ is 6.24 meV/GPa. It's the crystal's change of volume at a fixed number of sites. An atom's listed neighbours are only its nearest, and may leave out bonds that are over about a tenth longer. A charged defect's values depend on where its electrons go, and have the Fermi level tied to the valence band's top unless they name the conduction band. Where a strain splits either edge, dipoles and slopes take its mean, while the series takes the highest valence state and the lowest conduction one. Under biaxial strain the crystal is a film on the named plane with a free face, and under uniaxial stress a bar along the named direction with free sides, both by linear elasticity.", "notes": ["At the charge +1: Another spin lay close in the search, so the spin is uncertain.", "At the charge 0: Another spin lay close in the search, so the spin is uncertain.", "At some strains the program doubted the state or energy of the charge +1 (changed_orbitals)."], "host_crystal": {"space_group": "Fd-3m", "a_b_c_Å": {"DD-r²SCAN": [5.438, 5.438, 5.438], "r²SCAN": [5.444, 5.444, 5.444]}, "volume_per_atom_Å3": {"DD-r²SCAN": 20.1, "r²SCAN": 20.17}, "bulk_modulus_GPa": {"DD-r²SCAN": 99, "r²SCAN": 97}, "band_gap_eV": {"DD-r²SCAN": 1.13, "r²SCAN": 0.77}, "gap_under_pressure_meV_per_GPa": {"DD-r²SCAN": -17.0, "r²SCAN": -17.7, "G₀W₀": -15.4}}, "states": [{"charge": 2, "net_spin_μB": 3, "elastic_dipole_eV": {"DD-r²SCAN": [5.1, 5.1, 5.1, 0.0, 0.0, 0.0], "r²SCAN": [4.6, 4.6, 4.6, 0.0, 0.0, 0.0]}, "relaxation_volume_Å3": {"DD-r²SCAN": 8.2, "r²SCAN": 7.7}, "relaxation_volume_with_the_Fermi_level_at_the_conduction_band_Å3": {"DD-r²SCAN": 2.8, "r²SCAN": 2.0}}, {"charge": 1, "net_spin_μB": 4, "elastic_dipole_eV": {"DD-r²SCAN": [4.2, 4.2, 4.2, 0.0, 0.0, 0.0], "r²SCAN": [3.8, 3.8, 3.8, 0.0, 0.0, 0.0]}, "relaxation_volume_Å3": {"DD-r²SCAN": 6.9, "r²SCAN": 6.3}, "relaxation_volume_with_the_Fermi_level_at_the_conduction_band_Å3": {"DD-r²SCAN": 4.1, "r²SCAN": 3.4}}, {"charge": 0, "net_spin_μB": 5, "elastic_dipole_eV": {"DD-r²SCAN": [2.7, 2.7, 2.7, 0.0, 0.0, 0.0], "r²SCAN": [2.4, 2.4, 2.4, 0.0, 0.0, 0.0]}, "relaxation_volume_Å3": {"DD-r²SCAN": 4.4, "r²SCAN": 4.0}}], "levels": [{"transition": "(+2/+1)", "above_the_valence_band_eV": {"DD-r²SCAN": 0.4, "r²SCAN": 0.21}, "growth_of_its_distance_from_the_valence_band_meV_per_GPa": {"DD-r²SCAN": -8, "r²SCAN": -9}, "growth_of_its_distance_from_the_conduction_band_meV_per_GPa": {"DD-r²SCAN": -9, "r²SCAN": -9}}, {"transition": "(+1/0)", "above_the_valence_band_eV": {"DD-r²SCAN": 0.84, "r²SCAN": 0.57}, "growth_of_its_distance_from_the_valence_band_meV_per_GPa": {"DD-r²SCAN": -16}, "growth_of_its_distance_from_the_conduction_band_meV_per_GPa": {"DD-r²SCAN": -1, "r²SCAN": -3}}], "agreement_of_the_methods": "Each of the defect's volumes and slopes has 3 methods. Of the 14 that aren't close to zero, they agree on every sign, and their range is a median 13% of the largest size. They agree on the order of the charges' volumes. With r²SCAN in a supercell of 512 sites with its own shape and k-point, the relaxation volume of the charge +2 is 7.6 Å³ against 7.7, which differs by 0% of the host's volume per atom. Its dipole's components change by up to 0.0 eV and its principal values by 0.0, of at most 4.6. With r²SCAN in a supercell of 512 sites with its own shape and k-point, the relaxation volume of the charge +1 is 6.3 Å³ against 6.3, which differs by 0% of the host's volume per atom. Its dipole's components change by up to 0.0 eV and its principal values by 0.0, of at most 3.8. With r²SCAN in a supercell of 512 sites with its own shape and k-point, the relaxation volume of the charge 0 is 4.0 Å³ against 4.0, which differs by 0% of the host's volume per atom. Its dipole's components change by up to 0.0 eV and its principal values by 0.0, of at most 2.4.", "run_times": ["HSE06 relaxation and search for lower states of the perfect supercell, in the DFT code (256 atoms): 30 s on one H200.", "HSE06 relaxation and search for lower states, in the DFT code, 4 runs (257 atoms): 38 to 95 s each on one H200.", "HSE06 relaxations and searches for lower states under strain of the perfect supercell, in the DFT code, 2 runs (256 atoms): 59 to 105 s each on one H100.", "HSE06 relaxations and searches for lower states under strain of the perfect supercell, in the DFT code (256 atoms): 61 s on one H200.", "HSE06 relaxations and searches for lower states under strain, in the DFT code, 3 runs (257 atoms): 251 to 717 s each on one H200.", "r²SCAN relaxation and search for lower states of the perfect supercell, in the DFT code (256 atoms): 158 s on 16 vCPUs (AMD EPYC).", "r²SCAN relaxation, in the DFT code, 4 runs (257 atoms): 195 to 388 s each on 8 vCPUs (AMD EPYC, Intel Xeon).", "HSE06 relaxation, in the DFT code, 4 runs (257 atoms): 20 to 29 s each on one H200.", "DD-r²SCAN relaxation and search for lower states of the perfect supercell, in the DFT code (256 atoms): 47 s on one H200.", "DD-r²SCAN relaxation and search for lower states, in the DFT code, 3 runs (257 atoms): 54 to 78 s each on one H200.", "r²SCAN relaxation and search for lower states, in the DFT code, 3 runs (257 atoms): 216 to 399 s each on 16 vCPUs (AMD EPYC).", "r²SCAN relaxation and search for lower states of the perfect supercell, in the DFT code (512 atoms): 308 s on 32 vCPUs (AMD EPYC).", "r²SCAN relaxation and search for lower states, in the DFT code, 3 runs (513 atoms): 665 to 1,117 s each on 32 vCPUs (AMD EPYC, Intel Xeon)."]}